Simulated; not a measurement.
{"formula": "Rb4VTe4", "space_group": "P4_2/nmc", "property": "Bader charges", "method": {"name": "r²SCAN+rVV10, with Bader's analysis of the density", "program": "our DFT code", "known_error": "In our tests on over 100 crystals, our DFT code's and VASP's mean charges of an element differed by 0.01 e in the median, and by about 0.3 e at most, in perchlorates, where our DFT code's match a calculation with all the electrons."}, "notes": ["A Bader charge is not an oxidation state: in a salt it's usually smaller, and in an alloy it also counts how the atoms share the space.", "Our own script averages the atoms' charges, and gives any maximum of the density on a bond between two like atoms of a non-metal or metalloid to those atoms.", "The values leave out spin–orbit coupling.", "The remaining notes are on the crystal's structure and ground state.", "Without a U, the gap in r²SCAN+rVV10 of a compound with moments on an open d shell can be several times too narrow.", "r²SCAN+rVV10 can choose the wrong magnetic order, or give one to a crystal that really has none."], "caution": "The crystal's structure or ground state is in some doubt; see the notes after the results.", "structure": {"origin_choice": 2, "cell": {"a": 10.138, "c": 7.54}, "sites": [["Rb", "8g", 0.25, 0.0252, 0.5842], ["V", "2a", 0.75, 0.25, 0.75], ["Te", "8g", 0.25, 0.5362, 0.0669]], "relaxed_in": "r²SCAN+rVV10", "starting_structure": "a guess, made by putting other elements into another crystal's structure, and relaxing or resizing it with learned potentials"}, "values": {"mean_charges_e": {"Rb": 0.79, "V": 1.2, "Te": -1.09}, "mean_basin_volumes_Å3": {"Rb": 31.8, "V": 13.0, "Te": 60.6}}, "ground_state": {"method": "r²SCAN+rVV10", "program": "our DFT code", "energy_above_hull_meV_per_atom": 2, "magnetic_order": "ferromagnetic", "kind_of_order_is_decided_in_this_method": false}, "notes_on_the_results": {"notes": ["The remaining notes are on the crystal's structure and ground state.", "The magnetic order is undecided, since the lowest states are too close to rank with confidence. The spins lie 7.5 Å or more apart and hardly couple, so they would be paramagnetic at all but the lowest temperatures.", "The gap depends on the order: in r²SCAN+rVV10 and on the same k-points, another state, with opposed spins and no net moment, has a gap that is 0.06 eV wider."]}, "run_times": {"this_property": ["Our DFT code, r²SCAN+rVV10 single point with Bader charges (18 atoms, 48 k-points, spin-polarised): 38 s on 16 vCPUs (Intel Xeon)."]}}